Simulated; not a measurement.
{"formula": "VWB2", "space_group": "Amm2", "property": "orbital make-up of the electronic states", "method": {"name": "r²SCAN, with Löwdin's projections of the states", "program": "our DFT code", "known_error": "In our tests on 61 crystals, our DFT code and VASP agreed within 0.05 eV on a centre and 1 point on a share nine times in ten, but another choice of orbitals often changes a share by 10 to 60% of itself, and typically moves a centre by 0.1 eV, or by 0.3 for an early metal's d and 0.7 for a metal's p."}, "notes": ["Our DFT code projects the states on free atoms' orbitals, made orthogonal by Löwdin's method, and our own script averages over energy, so counts and shares are approximate.", "A shell's centre is the mean energy of the middle 80% of its filled states, over all its element's atoms, and its marks are the means around their 10% and 90% points. Its count includes its share of the bonds, so a formally empty shell has one too.", "Energies are from the Fermi level, and states are counted down to −17 eV. A shell may have gaps between its marks, so its centre is a mean and needn't be a level. Weight in a distant band can pull a mark far out, and the centre too.", "Densities of states are of both spins, and are converged to about 5%, except beside narrow peaks and in dips. Those at the Fermi level are averaged over about 0.1 eV, so beside a steep edge they take in its tail.", "The rest of the states lies in shells that aren't named, such as most elements' outer s, or in no orbital, as between the atoms. Most metals' empty p shells aren't projected on, so their neighbours' counts and shares take in part of that weight.", "These states are calculated without spin–orbit coupling, which would split W 5d."], "structure": {"cell": {"a": 3.026, "b": 3.106, "c": 8.222}, "sites": [["V", "2a", 0, 0, 0], ["W", "2b", 0.5, 0, 0.292], ["B", "2a", 0, 0, 0.7026], ["B", "2b", 0.5, 0, 0.5786]], "relaxed_in": "r²SCAN", "starting_structure": "a guess, made by putting other elements into another crystal's structure, and relaxing or resizing it with learned potentials"}, "values": {"filled_shells": {"V 3d": {"electrons_per_atom": 3.9, "centre_eV": -2.91, "lower_mark_eV": -6.5, "upper_mark_eV": -0.5}, "W 5d": {"electrons_per_atom": 4.9, "centre_eV": -4.09, "lower_mark_eV": -8.2, "upper_mark_eV": -1.3}, "B 2p": {"electrons_per_atom": 2.6, "centre_eV": -5.5, "lower_mark_eV": -9.9, "upper_mark_eV": -2.9}}, "states_at_the_fermi_level_per_eV_per_atom": 0.42, "mean_states_per_eV_per_atom_in_ranges_from_the_fermi_level": {"−1.5 to 0 eV": 0.26, "−0.3 to 0 eV": 0.37, "0 to 0.3 eV": 0.46, "0 to 1.5 eV": 0.54}, "shares_at_the_fermi_level_percent": {"V 3d": 58, "W 5d": 30, "B 2p": 9, "the rest": 3}, "states_at_the_fermi_level_per_eV_per_atom_of_its_element": {"V 3d": 0.98, "W 5d": 0.51, "B 2p": 0.076}}, "ground_state": {"method": "r²SCAN", "program": "our DFT code", "energy_above_hull_meV_per_atom": 0, "magnetic_order": "none"}, "notes_on_the_results": {"notes": ["Within 1.5 eV of the Fermi level the density of states, per eV and atom and averaged over about 0.1 eV, is highest (0.91) at the upper end of that range. Within 1.5 eV of the Fermi level it is lowest (0.16) at −1.00 eV."]}, "run_times": {"this_property": ["Our DFT code, r²SCAN single point with density of states (4 atoms, 12×12×12 k-mesh, 11,638-point k-mesh for the density of states): 18 s on 16 vCPUs (AMD EPYC)."]}}